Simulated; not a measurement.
{"film": "amorphous In–Ga oxide (In:Ga = 3:1)", "defect": "an added N₂ molecule", "series": "N₂ molecules in amorphous In–Ga oxide (In:Ga = 3:1), from site to site", "method": "Plane-wave PAW DFT in our DFT code, at the one k-point (¼, ¼, ¼) and at the film's own fixed lattice. r²SCAN found the structures, with the middle of a smooth cutoff at 330 eV in the searches and then at 540 eV. HSE06, DD-PBE0 and HISS are single points at those structures, at 510 eV. DD-PBE0 has 1/ε∞ = 0.255 of exact exchange, by the film's calculated ε∞, and HISS is a double range-separated hybrid. An even number of electrons was relaxed without spin, and then tested for a lower magnetic state in r²SCAN, but not in the hybrids. \"HSE06, relaxed\" is no single point, but has each structure converged again in HSE06. At each charge DFT relaxed starting structures about the site. Where a first round of those gave a form of the wanted sort, with an even number of electrons, a learned potential proposed more. The lowest form of that sort was taken, which needn't be the lowest in the cell. Where hops were searched, it then settled, step by step, into any lower minimum that it reaches with its charge kept, either over less than 0.2 eV or, if that minimum is no hop away, by a way no higher than its lowest hop. The film wasn't annealed about it. Only whole, neutral N₂ was searched. The first starts lay within about 3.5 Å of the chosen O, and were followed wherever they relaxed to. No dispersion correction was added, which would lower a molecule's energy in the film. Its turning and rattling are treated as harmonic vibrations, which is crude in a wide void. A hop moves the defect by over 1.5 Å, or changes which anions are bonded to each other. It keeps its charge all the way, and in r²SCAN has a barrier back of at least 0.15 eV. Ways on which the charge leaves for a band weren't aimed at, and don't count. A hop may only cross the void that it's in, and leaving that can take several times as much, so the lowest doesn't show how mobile it is. It starts beside its cell's widest void, so the barriers to leaving that are probably higher than those between narrower places. A hop's barrier is r²SCAN's highest saddle over the start, with no zero-point energy or correction for images. Where it has several, those within 0.1 eV of that one were tested too, and some lower ones, as where its prefactor is large. Its rate adds the waiting time over any of them that lengthens the wait by a quarter or more in some method. An untested one may still be the slowest. A rate is along that one way, and counts no time in any minimum but the start. A hop's end may fall further. A single hop may be undone, so these aren't the activation energies of diffusion. Climbing-image nudged elastic bands (NEBs) ran towards the likeliest neighbouring minima. A saddle was sought at each hump, and any that converged was relaxed down both sides, until saddles, or NEBs with no hump, joined the two ends, or a few rounds had run. The lowest hops found are given, with each sort of end in turn. Rates are from harmonic transition-state theory with quantum modes and no thermal expansion, times Skodje and Truhlar's tunnelling factor for a parabolic barrier. A prefactor is one saddle's rate divided by exp(−barrier/kT), so it includes the zero-point energy, which the barrier leaves out. Every method's rate has r²SCAN's prefactor, in which any other mode within 15 cm⁻¹ of zero counts as 15. The modes are the whole cell's, at the lower cutoff. Structures and charges are r²SCAN's. A way that was still unjoined after a few rounds of NEBs was dropped, unless those put it under every joined hop, in which case more were run. In, Ga and Zn count as bonded to O, F or N within 2.65, 2.35 and 2.5 Å, and to Cl within 0.35 more. Two anions are bonded within 2.1 Å, or 2.3 with Cl. A metal's count of O leaves out an added O₂. Its bond to O is broken or made if it passes that length by 0.15 Å on both sides.", "film's_making": "The film is modelled by 8 cubic, periodic and stoichiometric cells of 180 atoms, with no surface and no hydrogen of their own. A learned potential cooled each from a melt, at 10 K/ps from 1,900 to 700 K, at no pressure. r²SCAN relaxed the cells to zero pressure, though a cube keeps a shear stress of about 1 GPa, and aged them: it put a vacancy (neutral, and +2) or a proton at each O, or a hydride beside each metal atom, relaxed, undid that and relaxed again, and kept any form that was over 0.04 eV lower with no O–O or metal–metal bond. A wider search can still find lower ones. A sputtered or ALD film isn't made so, and its structure may differ.", "known_errors": "At 14 sites of seven such defects in two compositions, r²SCAN's search was repeated with about twice the starts and paths. Two, of F and Cl in an O's place, found lower starts and hadn't ended. Of the others' 14 lowest barriers, eight stayed within 0.05 eV, and six fell, by 3 to 23%, so a lower hop is often missed. Converged again in cells four times as large, in r²SCAN at the lower cutoff, 13 barriers moved by 0.06 eV (root mean square; 4% of their mean), and one of them by about 20%. Another, which moves 26 atoms, didn't converge there. At the same structures, 94 r²SCAN barriers, none of them O₂'s, differed in VASP by 0.05 eV (root mean square; 4% of their mean), and the oxide ion's by 9%. Against the RPA at the same structures, 131 barriers of F, Cl, N₂ and the oxide ion differed by 8% in r²SCAN, 4% in HSE06, 5% in DD-PBE0 and 14% in HISS (root mean squares, over their mean of 1.3 eV). These defects' prefactors weren't tested, and nor was the harmonic approximation.", "lab_check": "We know of no measured barrier or rate that is surely this defect's, so these values are unchecked.", "cell": {"atoms": "In54 Ga18 O108", "side_Å": 13.26, "film's_density_g/cm³": 6.51}, "site": "cell 7, site 178, an O that was chosen beside its cell's widest void", "charges": [{"charge": "0", "start": {"it_is": "an N₂ molecule", "bonds": ["N–N at 1.094 Å"], "its_anions": [{"atom": "N", "its_metals_(and_how_many_O_each_has)": "In at 2.60 Å (6 O)", "Bader_charge_e": -0.06}, {"atom": "N", "its_metals_(and_how_many_O_each_has)": "In at 2.49 Å (6 O)", "Bader_charge_e": -0.07}]}, "search": "12 relaxations at neighbouring places, 12 NEBs and 6 saddles, some of which may be the same", "hops": [{"hop": "N₂ moves to another place", "its_move_Å": 3.97, "saddles_on_the_way": 2, "film's_change": {"furthest_move": "N by 4.21 Å", "move_over_0.5_Å": "2 N, 4 O and 1 In", "bonds_broken": "4 In–O", "bonds_made": "5 In–O"}, "saddle": {"its_unstable_mode_moves_most": "N", "bonds": ["O–N at 1.336 Å", "N–N at 1.228 Å"], "its_anions": [{"atom": "O", "its_metals_(and_how_many_O_each_has)": "In at 2.30 Å (6 O), In at 2.62 Å (6 O), In at 2.63 Å (6 O)", "Bader_charge_e": -0.8}, {"atom": "N", "its_metals_(and_how_many_O_each_has)": "In at 2.16 Å (5 O)", "Bader_charge_e": -0.03}, {"atom": "N", "its_metals_(and_how_many_O_each_has)": "In at 2.18 Å (6 O), In at 2.30 Å (5 O)", "Bader_charge_e": -0.52}], "atoms_within_3.5_Å_of_the_moving_N_xyz": "N 0.00 0.00 0.00; N -0.47 -0.40 1.06; O 0.58 1.20 -0.07; In -0.77 -1.91 -0.65; O -0.98 -0.43 -2.44; In -1.00 1.94 -1.57; In 0.69 0.76 2.50; O 1.21 -2.75 -0.44; O -2.61 1.55 -0.36; O 2.47 -0.29 1.84; O -2.88 -1.34 -0.65; In 2.95 -1.70 0.38", "imaginary_wavenumber_cm⁻¹": 78}, "end": {"it_is": "an N₂ molecule", "bonds": ["N–N at 1.100 Å"], "its_anions": [{"atom": "N", "its_metals_(and_how_many_O_each_has)": "In at 2.38 Å (5 O)", "Bader_charge_e": 0.02}, {"atom": "N", "its_metals_(and_how_many_O_each_has)": "In at 2.33 Å (5 O), In at 2.50 Å (5 O)", "Bader_charge_e": -0.22}]}, "end_over_the_start_eV": {"r²SCAN": 1.61, "HSE06": 1.7, "DD-PBE0": 1.7, "HISS": 1.8, "HSE06, relaxed": 1.69}, "barrier_eV": {"r²SCAN": 3.11, "HSE06": 3.03, "DD-PBE0": 3.05, "HISS": 3.2, "HSE06, relaxed": 3.01}, "barrier's_range_across_methods": {"eV": 0.19, "percent_of_their_mean": 6}, "zero-point_change_eV": 0.01, "rates": {"100 °C": {"prefactor_THz": 11.0, "log10_of_the_rate_per_second": {"r²SCAN": -29.0, "HSE06": -27.8, "DD-PBE0": -28.1, "HISS": -30.2, "HSE06, relaxed": -27.6}, "range_in_decades": 2.6}, "250 °C": {"prefactor_THz": 10.0, "log10_of_the_rate_per_second": {"r²SCAN": -17.0, "HSE06": -16.1, "DD-PBE0": -16.3, "HISS": -17.8, "HSE06, relaxed": -16.0}, "range_in_decades": 1.9}, "400 °C": {"prefactor_THz": 9.7, "log10_of_the_rate_per_second": {"r²SCAN": -10.3, "HSE06": -9.7, "DD-PBE0": -9.8, "HISS": -11.0, "HSE06, relaxed": -9.6}, "range_in_decades": 1.4}}}], "barriers_of_the_other_hops_that_were_found,_in_r²SCAN_at_the_lower_cutoff_eV": [3.81]}], "note_on_the_runs": "A run of rough relaxations has up to four, with the time of all and the steps of the longest.", "run_times": ["rough r²SCAN relaxations of a search, in our DFT code, 3 runs (182 atoms): 779 to 1,224 s each on 4 vCPUs (AMD EPYC, Intel Xeon).", "rough r²SCAN bands, with their saddles and descents, in our DFT code, 12 runs (182 atoms): 677 to 7,938 s each on 4 vCPUs (AMD EPYC, Intel Xeon).", "r²SCAN saddle search and single point, in our DFT code (182 atoms): 389 s on 8 vCPUs (AMD EPYC).", "single points in HSE06, DD-PBE0, HISS, with the search for lower states, in our DFT code, 2 runs (182 atoms): 44 s each on one H100.", "HSE06 saddle search and single point, in our DFT code (182 atoms): 38 s on one H100.", "r²SCAN relaxation and single point, in our DFT code (182 atoms): 240 s on 8 vCPUs (AMD EPYC).", "HSE06 relaxation and single point, in our DFT code (182 atoms): 28 s on one H100.", "the whole cell's rough r²SCAN force constants, by finite differences, in our DFT code, 2 runs (182 atoms): 249 s each on one H100."]}